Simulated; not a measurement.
{"reaction": "Al(C2H5)2F + Zn(C2H5)2 → Al(C2H5)3 + Zn(C2H5)F", "what": "Exchange of ligands in the gas: F on Al changes places with C2H5 on the Zn of Zn(C2H5)2.", "about": "One reaction of two uncharged molecules in the gas. The first is a precursor for atomic layer or chemical vapour deposition, a fragment of one or the product of its earlier exchanges, and the other a co-reactant, etchant, by-product or radical that it may meet. Such reactions run where doses overlap, and are only analogues of those on a surface. The reaction was listed by rule, so the same pair may react faster in another way, and its molecules may never have been made. Each is taken as a monomer, though some, such as BH3 and many of Al's, dimerise. Formulas show which atoms are joined, and no multiple bonds.", "method": {"program": "PySCF 2.15.1, in Gaussian basis sets with density fitting. Elements beyond Kr have scalar-relativistic core potentials, and lighter ones no relativity.", "search": "The learned potential OrbMol-v2 searched each molecule's shapes, conformers and spins. It sought the path from random guesses with the bonds half made, and by drawing the free molecules together, and followed each saddle down on both sides. Isomers of one complex are taken to interconvert freely.", "structures": "The lowest few forms of each molecule and the lowest path's saddles were relaxed in ωB97X-D3(BJ), in def2-TZVP with def2-SVP on C and H. So were that path's intermediates, and the reactants' complex and the deepest one where the potential binds them by over 34 kJ/mol, in one whole spin. That functional also gave the harmonic vibrations (by finite differences), the dipoles, the Mayer bond orders and the Hirshfeld charges, whose free atoms are spherical, spin-restricted Hartree–Fock ones.", "energies": "Single points on those structures in def2-TZVPD, with no counterpoise correction. ωB97M-V is the main method, and each molecule has the spin that is lowest in it. Open shells are unrestricted, and so is a singlet saddle, pair's complex or molecule with a partly filled d shell, where ωB97X-D3(BJ) finds that lower. Those states were tested for stability only in that functional, from which the others start. The d⁰ molecules of Cr, Ru and Os were tested too, unless a doubt says otherwise, but are taken as open shells only where all four functionals prefer that by 8 kJ/mol or more, since exact exchange favours it. Other singlet molecules are restricted and untested. r²SCAN has no exact exchange, and usually puts barriers too low. Spin–orbit coupling is left out, but for the levels of free O, OH and halogen atoms, which are from separate first-order PBE0 runs in our DFT code.", "CCSD(T)": "On restricted Hartree–Fock orbitals with a frozen core, in def2-TZVPP, plus MP2's change on going to def2-QZVPP. It isn't extrapolated to a complete basis. Transition metals' outer s and p shells, and the d shells of Ga to Br and In to I, are correlated in these valence bases with no counterpoise correction, which overbinds their saddles and complexes (by up to 26 kJ/mol, or 39%, in a few tests in MP2).", "thermal_terms": "Ideal gases at 1 bar, of rigid rotors with unscaled harmonic vibrations, each in one conformer. The entropy of modes under about 100 cm⁻¹ is damped by Grimme's formula. All the methods share these terms.", "rates": "Transition-state theory from the free reactants over each saddle, with Eckart's tunnelling. That is in series with their meeting, as hard spheres 5 Å across, and with the products' parting, by detailed balance with such a meeting (or for a single product, with its falling apart at kT/h). They're forward rates, in the limit of high pressure, with any complex in a steady state. An error of 10 kJ/mol changes one eightfold at 300 °C. The shared entropies' error can be tenfold too, and isn't in the spread."}, "known_errors": ["Against measurements on small molecules, ωB97M-V missed three of our five marks. Its reaction enthalpies are off by 7 kJ/mol on average (8%) in 27 cases with no transition metal, which passed, and by 20 (24%) in 14 with one, which missed. Its 16 rates of abstraction are off threefold on average, which passed. Its 12 other rates are off twentyfold, and their changes between like cases by 106%, which missed. The worst are its only two of transition metals: Ti(NMe2)4 with NH3 is ten million times too slow, for no known reason, and Fe(CO)4 with H2, which changes spin, 20,000 times too fast. Its 20 activation energies are off by 7 kJ/mol (42%), which missed. In that order CCSD(T), which lacks that Ti case, is off by 6%, 16%, elevenfold, eightfold and 21%. Four more cases have no calculated rate. Nearly all the rates are of silanes and germanes, and none is of Mo, W, Ru, Rh or Ir, nor of an exchange between centres, a silylation, an addition to an oxo or a transfer of O.", "In 47 random cases with a rate, most of them small, a separate search from other random starts gave one over ten times higher in 1 (2%), by 300,000 times, and over ten times lower in 2.", "DFT refines only the potential's lowest saddle for a stage, unless that fails. "], "molecules": {"Al(C2H5)2F": {"spin": "singlet", "reacting_bonds": ["Al–F 1.67 Å, order 1.06"], "charges_e": ["Al +0.63"], "dipole_D": 1.93, "symmetry_number": 1}, "Zn(C2H5)2": {"spin": "singlet", "reacting_bonds": ["Zn–C 1.96 Å, order 0.97"], "charges_e": ["Zn +0.48"], "dipole_D": 0.13, "symmetry_number": 2}, "Al(C2H5)3": {"spin": "singlet", "reacting_bonds": ["Al–C 1.96 Å, order 1.03"], "charges_e": ["Al +0.57"], "dipole_D": 0.0, "symmetry_number": 3}, "Zn(C2H5)F": {"spin": "singlet", "reacting_bonds": ["Zn–F 1.76 Å, order 0.79"], "charges_e": ["Zn +0.56"], "dipole_D": 2.9, "symmetry_number": 1}}, "reaction_enthalpy_at_298_K_kJ_mol": {"ωB97M-V": 86.1, "PW6B95-D3(BJ)": 86.0, "PBE0-D3(BJ)": 83.9, "r²SCAN-D4": 86.0, "CCSD(T)": 97.1, "range": "13.2 kJ/mol, 15% of their mean size", "signs": "agree"}, "of_which_zero_point_kJ_mol": -1.3, "reaction_entropy_at_298_K_J_mol_K": -13.4, "ωB97M-V_reaction_free_energy_at_1_bar_kJ_mol": {"100 °C": 91.1, "200 °C": 92.4, "300 °C": 93.6, "400 °C": 94.8}, "paths": [{"whole_spin": "singlet", "tries": 100, "path": "The lowest found. A lower one may exist.", "stages": [{"no_barrier": "On the potential the free products can fall together into the reactants' complex with no barrier. ωB97X-D3(BJ) single points at 26 places on that approach, from +4 to -160 kJ/mol over those molecules in their lowest spins, show none over 4 kJ/mol, though one between two of them wouldn't show, and that functional and basis tend to bind more than ωB97M-V does."}], "lowest_complexes_found": [{"what": "an intermediate with both the old and the new bonds, off the path that was found", "enthalpy_over_the_free_reactants_at_298_K_kJ_mol": {"ωB97M-V": -67.0, "PW6B95-D3(BJ)": -69.8, "PBE0-D3(BJ)": -66.3, "r²SCAN-D4": -72.2, "range": "5.9 kJ/mol, 9% of their mean size", "signs": "agree"}, "entropy_at_298_K_J_mol_K": -196.1, "parting": ["Al–F 1.76 Å, order 0.71", "Zn–C 2.08 Å, order 0.65"], "forming": ["Al–C 2.22 Å, order 0.44", "Zn–F 2.13 Å, order 0.26"], "charge_on_the_first_reactants_atoms_e": -0.2}]}], "rates": {"no_saddle": "The methods enter only by the reaction's free energy, so their agreement says nothing of the rate's error.", "°C": [100, 200, 300, 400], "log10_rate_constant_cm3_per_molecule_and_s": {"ωB97M-V": [-22.3, -19.7, -18.0, -16.8], "PW6B95-D3(BJ)": [-22.3, -19.7, -18.0, -16.8], "PBE0-D3(BJ)": [-22.0, -19.4, -17.8, -16.6], "r²SCAN-D4": [-22.3, -19.7, -18.0, -16.8], "CCSD(T)": [-23.8, -20.9, -19.0, -17.6], "range": [1.8, 1.5, 1.2, 1.0]}, "ωB97M-V_log10_chance_per_collision": [-12.8, -10.2, -8.5, -7.4], "ωB97M-V_limited_at_300_°C_by": "the products' parting, so this is only a ceiling, and the need to line up can make the real rate far lower"}, "run_times": ["search over shapes, conformers and spins, with the learned potential OrbMol-v2, 4 runs (9 to 22 atoms): 17 to 98 s each on 4 vCPUs (AMD EPYC, Intel Xeon).", "ωB97X-D3(BJ) relaxations and vibrations, and single points in four functionals, in PySCF, 3 runs (15 to 22 atoms): 303 to 856 s each on 8 vCPUs (AMD EPYC, Intel Xeon).", "ωB97X-D3(BJ) relaxations and vibrations, and single points in four functionals, in PySCF (9 atoms): 162 s on 4 vCPUs (AMD EPYC).", "search for a reaction's path, with the learned potential OrbMol-v2 (31 atoms): 885 s on 16 vCPUs (Intel Xeon).", "ωB97X-D3(BJ) single points along a path, in PySCF (31 atoms): 685 s on 16 vCPUs (AMD EPYC).", "ωB97X-D3(BJ) relaxation of a complex, its vibrations, and single points in four functionals, in PySCF, 2 runs (31 atoms): 2,906 to 3,160 s each on 16 vCPUs (Intel Xeon).", "CCSD(T) in a triple-zeta basis, and MP2 in that and a quadruple-zeta one, in PySCF, 2 runs (15 to 16 atoms): 998 to 1,568 s each on 16 vCPUs (AMD EPYC).", "CCSD(T) in a triple-zeta basis, and MP2 in that and a quadruple-zeta one, in PySCF (22 atoms): 1,993 s on 32 vCPUs (AMD EPYC).", "CCSD(T) in a triple-zeta basis, and MP2 in that and a quadruple-zeta one, in PySCF (9 atoms): 430 s on 8 vCPUs (AMD EPYC)."]}